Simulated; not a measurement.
{"series": "Rh clusters on TiN(111), with a full layer of NH in the places of the next N", "what_changes": "the number of atoms", "about": "These values are gathered from the members' own records, and the series may have further members that aren't given here. A pair of members is compared in the methods that have both. The methods disagree on it if two put it in opposite orders, each by more than any stated margin, and it's otherwise too close to tell if one is within that margin. Signs are counted likewise. A percentage is null where the mean size is within the margin. Agreement between methods doesn't show that they're right.", "quantities": [{"quantity": "energy per atom over the bulk metal, in eV", "methods_and_checks": ["Slab DFT in our DFT code, on the lowest flat and heaped clusters that a search with learned potentials and DFT found. Each semilocal method relaxed those, and any hybrid's or VASP's values are single points. A positive binding is a gain. One that breaks or much stretches a bond of the slab counts as reacted, and is used only where no other was found, or where most clusters react. A cluster is heaped if an atom sits on top of others, or stands over 1.2 Å above one and clearly further from the slab, so an upright one counts. Any other is called flat, and can be tilted, puckered or even three-dimensional. Either may be a saddle. This method missed our own marks against measurements. In r²SCAN+rVV10, dimers' binding on metals had a median error of 47% (0.09 eV; always guessing the measured median gives 34%), too strong in 6 of 14, with the right sign in 10 of 11 changes over 0.1 eV. Lone atoms' binding, nearly all on metals, had a median error of 26% (0.53 eV; always guessing the measured median gives 15%), too strong in 21 of 26, with the right sign in 48 of 62 changes over 0.1 eV. Whether the flat cluster of six is the lower gave the observed wetting in 50 of 59 pairs, and wrongly said 'wets' in 9 and 'does not wet' in 0, while guessing that metals alone are wetted gets 50. No nitride, silica or passivated face was among these. The search can miss a form's lowest cluster, and the slab, its mesh or a sheet's cell can be too small. A search of twice the effort from another seed, on 25 random pairs whose surface mostly stays intact, ended over 0.1 eV lower for 8 of 129 structures and as much higher for 1 (by at most 1.2 eV, or 11% of that one's binding against free atoms). It found 6 forms that the first hadn't, and missed 3. With a denser mesh (and a metal one layer thicker) or a wider sheet, the binding per atom of 12 clusters of four against free atoms moved by at most 0.09 eV (2%). Heaped less flat moved by at most 0.11 eV (10% of its mean size), but for one case whose new search missed the lowest heap, by 2.0 eV."], "members": [{"member": "5 atoms", "note": "A reacted structure lies 2.2 eV lower in r²SCAN+rVV10. Its own record lists doubts.", "r²SCAN+rVV10": 2.55, "RPBE": 2.19, "PBEsol": 2.58}, {"member": "6 atoms", "note": "A reacted structure lies 2.1 eV lower in r²SCAN+rVV10. Its own record lists doubts.", "r²SCAN+rVV10": 2.42, "RPBE": 2.06, "PBEsol": 2.44}], "agreement": {"margin": 0.04, "all methods": {"on_each_member's_sign": {"agree": 2, "disagree": 0}, "on_each_pair's_order": {"agree": 1, "disagree": 0}}, "RPBE against r²SCAN+rVV10": {"on_each_member's_sign": {"agree": 2, "disagree": 0}, "on_each_pair's_order": {"agree": 1, "disagree": 0}, "mean_difference": -0.36, "mean_absolute_difference_as_percent_of_the_mean_size": 14.5, "mean_absolute_difference_in_changes_between_members_as_percent_of_their_mean_size": 0.0}, "PBEsol against r²SCAN+rVV10": {"on_each_member's_sign": {"agree": 2, "disagree": 0}, "on_each_pair's_order": {"agree": 1, "disagree": 0}, "mean_difference": 0.025, "mean_absolute_difference_as_percent_of_the_mean_size": 1.0, "mean_absolute_difference_in_changes_between_members_as_percent_of_their_mean_size": 7.7}}}]}